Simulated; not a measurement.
{"series": "Diffusion of S along grain boundaries of Al (fcc)", "what_changes": "the boundary", "about": "These values are gathered from the members' own records, and the series may have further members that aren't given here. A pair of members is compared in the methods that have both. The methods disagree on it if two put it in opposite orders, each by more than any stated margin, and it's otherwise too close to tell if one is within that margin. Signs are counted likewise. A percentage is null where the mean size is within the margin. Agreement between methods doesn't show that they're right.", "quantities": [{"quantity": "activation energy in the easiest direction, in eV", "methods_and_checks": ["r²SCAN forms and saddles in the DFT code, from a learned potential's search, with the other methods as single points on those structures, scaled to their own lattices. They're at 0 K, with one defect in a small periodic cell. Each activation energy counts from the lowest state in its own cell, so a boundary that binds the mover can have a higher one than the crystal and still carry more. H, B, C, N and O were made to travel only as interstitials. This sort missed its lab check, of activation energies in metals. Differences between guests in one metal were off by 0.41 eV, or 148% of their measured size. Differences between metals' self-diffusion were off by 0.50 eV, or 54% of their measured size. Most guests' measurements are of the triple product, which includes segregation, and were compared with the route's top over the guest in the perfect crystal. The median of three of our higher-energy boundaries stood for a polycrystal. Each was taken in its easiest direction, though a real polycrystal needs the harder ones too."], "members": [{"member": "Σ3 (111)[1-10] symmetric tilt boundary", "r²SCAN": 0.97, "PBEsol": 0.96, "RPBE": 0.8}, {"member": "Σ11 (113)[1-10] symmetric tilt boundary", "r²SCAN": 0.9, "PBEsol": 0.85, "RPBE": 0.75}, {"member": "Σ3 (112)[1-10] symmetric tilt boundary", "r²SCAN": 0.45, "PBEsol": 0.38, "RPBE": 0.39}, {"member": "Σ5 (310)[001] symmetric tilt boundary", "r²SCAN": 0.8, "PBEsol": 0.62, "RPBE": 0.67}, {"member": "Σ5 (210)[001] symmetric tilt boundary", "r²SCAN": 0.62, "PBEsol": 0.25, "RPBE": 0.42}], "agreement": {"margin": 0.05, "all methods": {"on_each_member's_sign": {"agree": 5, "disagree": 0}, "on_each_pair's_order": {"agree": 8, "disagree": 1, "too_close_to_tell": 1}}, "PBEsol against r²SCAN": {"on_each_member's_sign": {"agree": 5, "disagree": 0}, "on_each_pair's_order": {"agree": 9, "disagree": 1}, "mean_difference": -0.136, "mean_absolute_difference_as_percent_of_the_mean_size": 18.2, "mean_absolute_difference_in_changes_between_members_as_percent_of_their_mean_size": 64.4}, "RPBE against r²SCAN": {"on_each_member's_sign": {"agree": 5, "disagree": 0}, "on_each_pair's_order": {"agree": 8, "disagree": 0, "too_close_to_tell": 2}, "mean_difference": -0.142, "mean_absolute_difference_as_percent_of_the_mean_size": 19.0, "mean_absolute_difference_in_changes_between_members_as_percent_of_their_mean_size": 24.2}}}, {"quantity": "segregation energy of the lowest state, in eV (negative where it's bound)", "methods_and_checks": ["r²SCAN forms and saddles in the DFT code, from a learned potential's search, with the other methods as single points on those structures, scaled to their own lattices. They're at 0 K, with one defect in a small periodic cell. Each activation energy counts from the lowest state in its own cell, so a boundary that binds the mover can have a higher one than the crystal and still carry more. H, B, C, N and O were made to travel only as interstitials. This sort missed its lab check, of activation energies in metals. Differences between guests in one metal were off by 0.41 eV, or 148% of their measured size. Differences between metals' self-diffusion were off by 0.50 eV, or 54% of their measured size. Most guests' measurements are of the triple product, which includes segregation, and were compared with the route's top over the guest in the perfect crystal. The median of three of our higher-energy boundaries stood for a polycrystal. Each was taken in its easiest direction, though a real polycrystal needs the harder ones too."], "members": [{"member": "Σ3 (111)[1-10] symmetric tilt boundary", "r²SCAN": -0.27, "PBEsol": -0.2, "RPBE": -0.22}, {"member": "Σ11 (113)[1-10] symmetric tilt boundary", "r²SCAN": -0.63, "PBEsol": -0.43, "RPBE": -0.44}, {"member": "Σ3 (112)[1-10] symmetric tilt boundary", "r²SCAN": -0.95, "PBEsol": -0.72, "RPBE": -0.73}, {"member": "Σ5 (310)[001] symmetric tilt boundary", "r²SCAN": -1.08, "PBEsol": -0.7, "RPBE": -0.75}, {"member": "Σ5 (210)[001] symmetric tilt boundary", "r²SCAN": -1.31, "PBEsol": -0.88, "RPBE": -0.95}], "agreement": {"margin": 0.05, "all methods": {"on_each_member's_sign": {"agree": 5, "disagree": 0}, "on_each_pair's_order": {"agree": 9, "disagree": 0, "too_close_to_tell": 1}}, "PBEsol against r²SCAN": {"on_each_member's_sign": {"agree": 5, "disagree": 0}, "on_each_pair's_order": {"agree": 9, "disagree": 0, "too_close_to_tell": 1}, "mean_difference": 0.262, "mean_absolute_difference_as_percent_of_the_mean_size": 30.9, "mean_absolute_difference_in_changes_between_members_as_percent_of_their_mean_size": 35.6}, "RPBE against r²SCAN": {"on_each_member's_sign": {"agree": 5, "disagree": 0}, "on_each_pair's_order": {"agree": 9, "disagree": 0, "too_close_to_tell": 1}, "mean_difference": 0.23, "mean_absolute_difference_as_percent_of_the_mean_size": 27.1, "mean_absolute_difference_in_changes_between_members_as_percent_of_their_mean_size": 30.0}}}, {"quantity": "activation energy in the easiest direction less the perfect crystal's, in eV", "methods_and_checks": ["r²SCAN forms and saddles in the DFT code, from a learned potential's search, with the other methods as single points on those structures, scaled to their own lattices. They're at 0 K, with one defect in a small periodic cell. Each activation energy counts from the lowest state in its own cell, so a boundary that binds the mover can have a higher one than the crystal and still carry more. H, B, C, N and O were made to travel only as interstitials. This sort missed its lab check, of activation energies in metals. Differences between guests in one metal were off by 0.41 eV, or 148% of their measured size. Differences between metals' self-diffusion were off by 0.50 eV, or 54% of their measured size. Most guests' measurements are of the triple product, which includes segregation, and were compared with the route's top over the guest in the perfect crystal. The median of three of our higher-energy boundaries stood for a polycrystal. Each was taken in its easiest direction, though a real polycrystal needs the harder ones too."], "members": [{"member": "Σ3 (111)[1-10] symmetric tilt boundary", "r²SCAN": 0.07, "PBEsol": 0.03, "RPBE": 0.05}, {"member": "Σ11 (113)[1-10] symmetric tilt boundary", "r²SCAN": 0.0, "PBEsol": -0.08, "RPBE": 0.0}, {"member": "Σ3 (112)[1-10] symmetric tilt boundary", "r²SCAN": -0.46, "PBEsol": -0.56, "RPBE": -0.37}, {"member": "Σ5 (310)[001] symmetric tilt boundary", "r²SCAN": -0.11, "PBEsol": -0.32, "RPBE": -0.09}, {"member": "Σ5 (210)[001] symmetric tilt boundary", "r²SCAN": -0.29, "PBEsol": -0.69, "RPBE": -0.33}], "agreement": {"margin": 0.05, "all methods": {"on_each_member's_sign": {"agree": 3, "disagree": 0, "too_close_to_tell": 2}, "on_each_pair's_order": {"agree": 8, "disagree": 1, "too_close_to_tell": 1}}, "PBEsol against r²SCAN": {"on_each_member's_sign": {"agree": 3, "disagree": 0, "too_close_to_tell": 2}, "on_each_pair's_order": {"agree": 9, "disagree": 1}, "mean_difference": -0.166, "mean_absolute_difference_as_percent_of_the_mean_size": 89.2, "mean_absolute_difference_in_changes_between_members_as_percent_of_their_mean_size": 63.0}, "RPBE against r²SCAN": {"on_each_member's_sign": {"agree": 3, "disagree": 0, "too_close_to_tell": 2}, "on_each_pair's_order": {"agree": 8, "disagree": 0, "too_close_to_tell": 2}, "mean_difference": 0.01, "mean_absolute_difference_as_percent_of_the_mean_size": 18.3, "mean_absolute_difference_in_changes_between_members_as_percent_of_their_mean_size": 22.2}}}, {"quantity": "activation energy of that mover's dilute flux in the easiest direction less the perfect crystal's, in eV (with the segregation energy counted)", "methods_and_checks": ["r²SCAN forms and saddles in the DFT code, from a learned potential's search, with the other methods as single points on those structures, scaled to their own lattices. They're at 0 K, with one defect in a small periodic cell. Each activation energy counts from the lowest state in its own cell, so a boundary that binds the mover can have a higher one than the crystal and still carry more. H, B, C, N and O were made to travel only as interstitials. This sort missed its lab check, of activation energies in metals. Differences between guests in one metal were off by 0.41 eV, or 148% of their measured size. Differences between metals' self-diffusion were off by 0.50 eV, or 54% of their measured size. Most guests' measurements are of the triple product, which includes segregation, and were compared with the route's top over the guest in the perfect crystal. The median of three of our higher-energy boundaries stood for a polycrystal. Each was taken in its easiest direction, though a real polycrystal needs the harder ones too."], "members": [{"member": "Σ3 (111)[1-10] symmetric tilt boundary", "r²SCAN": -0.2, "PBEsol": -0.17, "RPBE": -0.18}, {"member": "Σ11 (113)[1-10] symmetric tilt boundary", "r²SCAN": -0.63, "PBEsol": -0.51, "RPBE": -0.45}, {"member": "Σ3 (112)[1-10] symmetric tilt boundary", "r²SCAN": -1.41, "PBEsol": -1.28, "RPBE": -1.1}, {"member": "Σ5 (310)[001] symmetric tilt boundary", "r²SCAN": -1.18, "PBEsol": -1.02, "RPBE": -0.84}, {"member": "Σ5 (210)[001] symmetric tilt boundary", "r²SCAN": -1.6, "PBEsol": -1.57, "RPBE": -1.28}], "agreement": {"margin": 0.05, "all methods": {"on_each_member's_sign": {"agree": 5, "disagree": 0}, "on_each_pair's_order": {"agree": 10, "disagree": 0}}, "PBEsol against r²SCAN": {"on_each_member's_sign": {"agree": 5, "disagree": 0}, "on_each_pair's_order": {"agree": 10, "disagree": 0}, "mean_difference": 0.094, "mean_absolute_difference_as_percent_of_the_mean_size": 9.4, "mean_absolute_difference_in_changes_between_members_as_percent_of_their_mean_size": 10.1}, "RPBE against r²SCAN": {"on_each_member's_sign": {"agree": 5, "disagree": 0}, "on_each_pair's_order": {"agree": 10, "disagree": 0}, "mean_difference": 0.234, "mean_absolute_difference_as_percent_of_the_mean_size": 23.3, "mean_absolute_difference_in_changes_between_members_as_percent_of_their_mean_size": 21.8}}}]}